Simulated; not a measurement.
{"formula": "RhPtSn2", "space_group": "P-3m1", "property": "electric field gradients and quadrupole couplings", "method": {"name": "r²SCAN", "program": "dft", "known_error": "These runs use's own PAW data, which differ from the ground state's."}, "notes": ["The gradients are for atoms at rest. Vzz is the tensor's principal value of largest size.", "Spin–orbit coupling is left out, which can move the gradients at and beside Pt and Sn. In our tests it moved some heavy elements' by next to nothing, and Bi's in Bi₂Se₃ by over half.", "We haven't compared a gradient at Pt with measurement, so the known error doesn't cover it."], "caution": "Some of these results are doubtful; see the notes after them.", "values": {"sites": {"Rh": {"Vzz_1e21_V_per_m2": -8.68, "asymmetry": 0.0}, "Pt": {"Vzz_1e21_V_per_m2": -27.5, "asymmetry": 0.0, "Vzz_axis": "along c (towards a neighbouring Rh)"}, "Sn": {"Vzz_1e21_V_per_m2": 7.5, "asymmetry": 0.0}}}, "structure": {"cell": {"a": 4.032, "c": 5.58}, "sites": [["Rh", "1a", 0, 0, 0], ["Pt", "1b", 0, 0, 0.5], ["Sn", "2d", "1/3", "2/3", 0.2425]], "relaxed_in": "r²SCAN", "starting_structure": "a guess, made by putting other elements into another crystal's structure, and relaxing or resizing it with learned potentials"}, "ground_state": {"method": "r²SCAN", "program": "dft", "energy_above_hull_meV_per_atom": 0, "magnetic_order": "none"}, "notes_on_the_results": {"notes": ["By Löwdin's projections in the DFT code, Pt's d orbitals hold 9.05 electrons, and dxy + dx²−y² − (dxz + dyz)/2 − dz² is +0.09, with z along the axis of Vzz. These counts move charge from anions to cations, so they compare only between sites with like neighbours, and to about 0.03 electron. A positive imbalance makes Vzz more positive, but uneven p orbitals, which aren't counted, often outweigh it.", "The gradient at Pt is what is left of large parts that cancel.", "At Rh and Sn, a coarser mesh of k-points may change the gradient by up to a quarter, or by 0.04 × 10²¹ V/m² where it is small.", "The remaining notes are on the crystal's structure and ground state.", "Learned potentials relaxed some other structures of this formula and put them higher, and DFT didn't calculate them, so one may still be lower."]}, "run_times": {"this_property": ["r²SCAN single point with electric field gradients (4 atoms, 15,360 k-points): 82 s on 4 vCPUs (Intel Xeon).", "r²SCAN single point with electric field gradients on a coarser k-mesh as a check (4 atoms, 6,000 k-points): 55 s on 4 vCPUs (Intel Xeon).", "r²SCAN single point (4 atoms, 3,468 k-points): 29 s on 4 vCPUs (AMD EPYC).", "Together these used 11 vCPU-minutes."]}}